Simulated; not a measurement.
{"material": "amorphous Si₅₆Ta₄₄ oxide", "family": "silicate, aluminate and oxynitride glasses", "design": {"Al": 0, "Mg": 0, "Sr": 0, "La": 0, "Y": 0, "Sc": 0, "Ta": 44, "Ti": 0, "nitrogen": 0}, "nominal_atomic_percent": {"Si": 17.39, "Ta": 13.66, "O": 68.94}, "method": "One small cell of this glass, which a learned potential quenched from the melt. r²SCAN in the DFT code relaxed the atoms without spin, in a cell whose volume the potential had set, and HSE06 was run on the result. A gap lies between a cell's highest filled and lowest empty levels at Γ, so tail and defect states count. The formation energy is from the elements' crystals and O₂ and N₂ molecules, with no correction. The quench is many orders of magnitude faster than any real melt's, and the glass has no hydrogen or pores, so a deposited film may be denser or lighter. This composition may crystallise or unmix when it is really melted.", "check_against_measurements": "None of these values has been checked against measurements.", "atoms_in_the_cell": {"O": 53, "Si": 14, "Ta": 10}, "shows_crystalline_order": false, "formation_energy_ev_per_atom": -2.926, "r2scan_gap_ev": 4.316, "hse06_gap_ev": 5.458, "relaxation": {"converged": true, "steps": 8, "energy_change_ev": -0.252, "largest_force_left_ev_per_angstrom": 0.051}, "structure_from_the_learned_potential": {"cubic_cell_side_angstrom": 10.697, "positions_angstrom": {"O": [[3.266, 5.156, 5.128], [6.383, 8.95, 8.839], [6.747, 1.413, 4.565], [1.166, 0.535, 1.245], [9.343, 0.925, 4.258], [4.006, 1.365, 4.894], [1.662, 1.04, 8.385], [7.521, 4.703, 1.057], [7.127, 10.608, 6.898], [1.607, 0.132, 5.968], [1.513, 4.358, 9.073], [2.127, 6.883, 9.841], [4.746, 7.311, 4.467], [2.816, 9.389, 9.37], [9.431, 5.236, 2.678], [5.738, 4.86, 6.042], [9.97, 1.833, 10.13], [1.427, 1.559, 3.401], [9.672, 6.172, 6.946], [9.636, 9.142, 5.292], [9.947, 9.346, 0.854], [7.326, 8.639, 0.808], [4.278, 8.013, 0.269], [5.963, 2.402, 6.939], [3.178, 9.417, 3.902], [8.097, 0.531, 0.926], [7.724, 4.352, 7.692], [5.451, 9.682, 5.169], [3.005, 4.969, 0.595], [6.916, 5.337, 3.6], [0.388, 5.425, 0.52], [1.8, 8.701, 1.068], [3.037, 2.705, 2.114], [3.34, 8.633, 6.436], [0.893, 7.198, 5.421], [8.436, 9.538, 2.973], [8.707, 8.587, 7.76], [5.109, 3.45, 0.643], [8.316, 0.08, 9.146], [4.19, 0.284, 7.332], [1.768, 2.504, 0.127], [10.264, 3.12, 7.839], [0.314, 3.222, 2.009], [8.578, 3.167, 5.429], [7.448, 2.513, 9.956], [4.453, 4.791, 2.773], [0.839, 8.899, 7.643], [1.277, 5.522, 2.967], [0.353, 9.74, 3.2], [6.434, 6.174, 10.017], [8.054, 2.971, 2.935], [5.392, 4.226, 8.68], [0.34, 4.307, 5.502]], "Si": [[8.176, 2.072, 4.282], [8.439, 9.705, 1.371], [0.671, 9.753, 1.57], [2.704, 8.249, 10.493], [1.514, 2.095, 1.753], [3.835, 3.947, 1.524], [7.951, 4.554, 2.607], [4.173, 8.734, 5.044], [9.611, 10.051, 3.973], [6.187, 3.94, 7.295], [0.147, 4.809, 2.003], [1.765, 5.368, 10.313], [8.473, 1.268, 10.208], [7.656, 9.743, 8.119]], "Ta": [[2.479, 0.455, 4.397], [10.228, 8.038, 6.702], [1.493, 5.565, 4.822], [2.535, 10.079, 7.615], [9.409, 4.264, 6.714], [5.626, 0.756, 6.019], [5.128, 5.502, 4.375], [6.47, 4.1, 10.276], [0.84, 2.468, 9.221], [6.05, 7.907, 10.344]]}}, "structure_relaxed_by_dft": {"cubic_cell_side_angstrom": 10.697, "positions_angstrom": {"O": [[3.279, 5.19, 5.11], [6.351, 8.87, 8.827], [6.844, 1.362, 4.569], [1.253, 0.521, 1.272], [9.402, 0.917, 4.187], [3.992, 1.347, 4.854], [1.703, 1.049, 8.399], [7.449, 4.693, 1.103], [7.015, 10.666, 6.981], [1.629, 0.135, 5.974], [1.578, 4.332, 9.047], [2.133, 6.852, 9.846], [4.754, 7.358, 4.382], [2.861, 9.336, 9.336], [9.408, 5.257, 2.646], [5.693, 5.056, 6.112], [9.992, 1.755, 10.107], [1.383, 1.61, 3.449], [9.711, 6.16, 7.023], [9.663, 9.164, 5.294], [9.983, 9.375, 0.841], [7.353, 8.659, 0.79], [4.297, 7.988, 0.269], [5.833, 2.527, 6.766], [3.174, 9.456, 3.853], [8.144, 0.549, 0.991], [7.686, 4.34, 7.641], [5.431, 9.722, 5.14], [3.003, 4.95, 0.606], [6.911, 5.307, 3.66], [0.389, 5.367, 0.489], [1.819, 8.682, 1.053], [3.035, 2.694, 2.143], [3.327, 8.666, 6.373], [0.867, 7.18, 5.409], [8.464, 9.503, 2.972], [8.687, 8.638, 7.713], [5.081, 3.412, 0.635], [8.222, 0.027, 9.229], [4.184, 0.279, 7.313], [1.72, 2.536, 0.158], [10.214, 3.171, 7.936], [0.251, 3.2, 2.016], [8.663, 3.149, 5.426], [7.455, 2.505, 10.007], [4.467, 4.799, 2.762], [0.836, 8.834, 7.64], [1.254, 5.473, 2.956], [0.39, 9.727, 3.191], [6.428, 6.146, 10.044], [8.081, 2.975, 2.941], [5.389, 4.199, 8.698], [0.375, 4.348, 5.572]], "Si": [[8.253, 2.07, 4.276], [8.477, 9.703, 1.375], [0.708, 9.75, 1.564], [2.717, 8.219, 10.48], [1.493, 2.103, 1.802], [3.823, 3.942, 1.551], [7.935, 4.559, 2.634], [4.161, 8.774, 4.981], [9.648, 10.033, 3.953], [6.131, 4.006, 7.272], [0.118, 4.793, 1.982], [1.777, 5.33, 10.302], [8.479, 1.248, 10.244], [7.599, 9.74, 8.123]], "Ta": [[2.451, 0.46, 4.383], [10.223, 8.024, 6.703], [1.485, 5.566, 4.806], [2.581, 10.082, 7.587], [9.417, 4.271, 6.758], [5.613, 0.793, 5.94], [5.098, 5.541, 4.392], [6.445, 4.069, 10.302], [0.873, 2.46, 9.238], [6.069, 7.887, 10.363]]}}, "run_times": ["a learned potential's quench at 7 K/ps in LAMMPS, 4 melts to a run, 4 runs (396 to 403 atoms): 2,797 to 3,153 s each on 4 vCPUs (AMD EPYC).", "a learned potential's quench of 6 small cells in LAMMPS (77 atoms): 204 s on 4 vCPUs (AMD EPYC).", "r²SCAN relaxation, 6 runs (77 to 84 atoms): 29 to 90 s each on 16 vCPUs (AMD EPYC, Intel Xeon).", "r²SCAN single point, 6 runs (77 to 84 atoms): 6 to 15 s each on 16 vCPUs (Intel Xeon).", "HSE06 single point, 6 runs (77 to 84 atoms): 13 to 39 s each on 16 vCPUs (AMD EPYC, Intel Xeon)."]}